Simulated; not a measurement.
{"formula": "GeB2S4", "space_group": "Cccm", "property": "Bader charges", "method": {"name": "r²SCAN, with Bader's analysis of the density", "program": "our DFT code", "known_error": "In our tests on over 100 crystals, our DFT code's and VASP's mean charges of an element differed by 0.01 e in the median, and by about 0.3 e at most, in perchlorates, where our DFT code's match a calculation with all the electrons."}, "notes": ["A Bader charge is not an oxidation state: in a salt it's usually smaller, and in an alloy it also counts how the atoms share the space.", "Our own script averages the atoms' charges, and gives any maximum of the density on a bond between two like atoms of a non-metal or metalloid to those atoms.", "The remaining notes are on the crystal's structure and ground state.", "The gap in r²SCAN is typically 20 to 30% too narrow, by our tests."], "values": {"mean_charges_e": {"Ge": 0.98, "B": 1.64, "S": -1.07}, "mean_basin_volumes_Å3": {"Ge": 18.3, "B": 3.6, "S": 23.4}}, "structure": {"cell": {"a": 5.146, "b": 9.616, "c": 9.637}, "sites": [["Ge", "4a", 0, 0, 0.25], ["B", "8l", 0.0006, 0.2561, 0], ["S", "8k", 0.25, 0.25, 0.1492], ["S", "8l", 0.2399, 0.8988, 0]], "relaxed_in": "r²SCAN", "starting_structure": "a guess, made by putting other elements into a structure that a learned potential had relaxed, and scaling its cell"}, "ground_state": {"method": "r²SCAN", "program": "our DFT code", "energy_above_hull_meV_per_atom": 125, "magnetic_order": "none"}, "run_times": {"this_property": ["Our DFT code, r²SCAN single point with Bader charges (14 atoms, 180 k-points): 33 s on 4 vCPUs (AMD EPYC)."]}}